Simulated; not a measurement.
{"formula": "Fr2NiSe2", "space_group": "Immm", "property": "relaxed structure and formation energy", "method": {"name": "r²SCAN+rVV10", "program": "dft", "known_error": "On compounds with a large volume per atom in our tests, it missed measured formation enthalpies by 0.06 eV per atom and volumes by 1.7% on average."}, "notes": ["DFT took every step of the relaxation. No distortion of lower symmetry was looked for, except any that an order of spins or orbitals brings, so the crystal may be unstable against one.", "The values with spin–orbit coupling rest on a further run, with no atom moved. All the others leave it out.", "The hull is built from a list of measured and predicted phases of these elements, in the same method. Most of those were relaxed by a learned potential and then loosely by DFT, which in a few left the potential's cell as it was.", "Nearly all the compounds of Fr from which the hull is built are copies of like elements' compounds, so a missing competing phase is likelier than usual.", "Francium has no stable isotope, so this crystal is radioactive."], "caution": "Some of these results are doubtful; see the notes after them.", "values": {"formation_energy_eV_per_atom": -0.898, "energy_above_hull_meV_per_atom": 45, "band_gap_eV": 0.72, "gap_is_direct": false, "least_direct_gap_eV": 1.09, "density_g_per_cm3": 6.97, "volume_Å3_per_atom": 31.56, "magnetic_order": "none", "formation_energy_with_spin_orbit_eV_per_atom": -0.903, "band_gap_with_spin_orbit_eV": 0.71, "least_direct_gap_with_spin_orbit_eV": 1.08, "dimensions_of_bonding": 3, "is_polar": false, "nearest_neighbours_Å": {"Ni–Se": 2.39, "Fr–Se": 3.68}, "neighbours": {"Fr": "6 Se (4 at 3.68 and 2 at 3.69 Å) and 2 Fr at 3.70 Å", "Ni": "4 Se at 2.39 Å [NiSe₄ square, angles 79 to 101°]", "Se": "2 Ni at 2.39 Å (101° apart) and 6 Fr (4 at 3.68 and 2 at 3.69 Å)"}, "shortest_distances_of_other_pairs_Å": {"Ni–Ni": 3.7, "Fr–Ni": 3.84}, "lowest_mixture_of_other_formulas": [{"formula": "Fr2Ni3Se4", "space_group": "Fmmm", "share_of_atoms": 0.6, "formation_energy_eV_per_atom": -0.749, "structure_is_by_analogy": true}, {"formula": "Fr2Se", "space_group": "Pnma", "share_of_atoms": 0.4, "formation_energy_eV_per_atom": -1.234, "structure_is_by_analogy": true}], "energy_above_that_mixture_meV_per_atom": 45}, "structure": {"cell": {"a": 3.701, "b": 7.819, "c": 10.903}, "sites": [["Fr", "4i", 0, 0, 0.3084], ["Ni", "2b", 0, 0.5, 0.5], ["Se", "4g", 0, 0.1939, 0]], "relaxed_in": "r²SCAN+rVV10", "before_relaxation": {"source": "a guess, made by putting other elements into a structure that a learned potential had relaxed, and scaling its cell", "space_group": "Immm", "cell": {"a": 3.917, "b": 7.916, "c": 10.522}, "sites": [["Fr", "4i", 0, 0, 0.3002], ["Ni", "2b", 0, 0.5, 0.5], ["Se", "4g", 0, 0.2111, 0]]}}, "notes_on_the_results": {"notes": ["Through its 4 Se, Ni shares edges with 2 Ni. That count leaves out Fr.", "The formation energy is relative to bcc Fr (a calculated form, as the solid has never been made), ferromagnetic fcc Ni and trigonal Se.", "Another structure of this formula, one built by analogy with a form of Cs₂MnSe₂, in space group C2/m, lies 8 meV per atom below the crystal. That structure has a formation energy of −0.905 eV per atom and 35.0 Å³ per atom, and is listed with 10 atoms in its primitive cell. On its own mesh of k-points, that structure's gap is 0.4 eV in r²SCAN+rVV10 (a full calculation may find another magnetic order, and a gap that differs by about 1 eV).", "No lower state came from starting with parallel spins.", "The band gap is indirect, from Γ to a point near k = (0.27, 0.52, 0). The least direct gap lies at the zone-boundary point k = (0.5, 0.5, 0.5). Here k is in the reciprocal axes of the conventional cell.", "At its size, the gap in r²SCAN+rVV10 is typically 20 to 40% too narrow, by our tests, and can be under half the real one."]}, "run_times": {"relaxation_and_ground_state": ["r²SCAN+rVV10 single point, 6 runs (5 atoms): from 18 s (80 k-points) to 65 s (72 k-points, spin-polarised) on 4 vCPUs (Intel Xeon), summing to 3.9 min.", "r²SCAN+rVV10 relaxation (5 atoms, 135 k-points, 7 steps): 60 s on 4 vCPUs (AMD EPYC).", "r²SCAN+rVV10 single point with band energies, 2 runs (5 atoms, 135 k-points): 26 s (bands at 149 k-points) and 41 s (bands at 35 k-points) on 4 vCPUs (Intel Xeon).", "r²SCAN+rVV10+SOC single point with band energies (5 atoms, 80 k-points, bands at 12 k-points): 85 s on 4 vCPUs (Intel Xeon).", "Together these used 30 vCPU-minutes."]}}